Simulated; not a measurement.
{"material": "amorphous Si₅₀Mg₂₈Sc₂₂ oxynitride with 17% N", "family": "silicate, aluminate and oxynitride glasses", "design": {"Al": 0, "Mg": 28, "Sr": 0, "La": 0, "Y": 0, "Sc": 22, "Ta": 0, "Ti": 0, "nitrogen": 17}, "nominal_atomic_percent": {"Si": 20.13, "Mg": 11.27, "Sc": 8.86, "O": 49.58, "N": 10.16}, "method": "One small cell of this glass, which a learned potential quenched from the melt. r²SCAN in the DFT code relaxed the atoms without spin, in a cell whose volume the potential had set, and HSE06 was run on the result. A gap lies between a cell's highest filled and lowest empty levels at Γ, so tail and defect states count. The formation energy is from the elements' crystals and O₂ and N₂ molecules, with no correction. The quench is many orders of magnitude faster than any real melt's, and the glass has no hydrogen or pores, so a deposited film may be denser or lighter. This composition may crystallise, unmix or lose nitrogen when it is really melted.", "check_against_measurements": "None of these values has been checked against measurements.", "atoms_in_the_cell": {"Mg": 9, "N": 8, "O": 41, "Sc": 8, "Si": 16}, "shows_crystalline_order": false, "formation_energy_ev_per_atom": -2.725, "r2scan_gap_ev": 3.798, "hse06_gap_ev": 4.744, "relaxation": {"converged": true, "steps": 8, "energy_change_ev": -0.115, "largest_force_left_ev_per_angstrom": 0.048}, "structure_from_the_learned_potential": {"cubic_cell_side_angstrom": 10.051, "positions_angstrom": {"Mg": [[8.052, 3.015, 2.057], [0.104, 0.9, 0.922], [2.374, 0.635, 8.29], [5.896, 3.994, 9.069], [1.853, 0.716, 4.044], [6.555, 7.592, 5.622], [2.07, 4.079, 3.105], [3.004, 6.502, 0.789], [8.487, 9.607, 3.415]], "N": [[6.376, 0.749, 6.108], [0.205, 4.374, 9.186], [3.994, 2.074, 8.131], [5.807, 1.832, 3.497], [9.108, 7.332, 8.092], [2.158, 3.825, 6.992], [7.259, 3.537, 5.111], [1.271, 6.092, 3.846]], "O": [[2.923, 2.208, 3.521], [9.774, 2.741, 7.133], [9.972, 6.301, 0.963], [6.227, 6.051, 4.688], [1.038, 9.132, 7.422], [6.75, 2.58, 0.581], [6.521, 0.354, 9.414], [4.55, 4.634, 7.713], [8.688, 5.361, 3.808], [4.661, 4.314, 0.514], [8.404, 1.126, 4.822], [7.049, 2.676, 8.058], [4.393, 7.457, 9.634], [4.448, 3.024, 5.512], [6.263, 7.528, 7.524], [8.403, 1.046, 2.049], [1.826, 8.743, 4.702], [0.657, 3.64, 4.665], [9.718, 9.3, 9.817], [8.012, 8.716, 5.186], [8.695, 10.02, 7.442], [7.234, 7.237, 10.034], [9.675, 5.375, 6.196], [8.982, 1.835, 9.493], [2.374, 7.009, 6.681], [2.374, 7.984, 2.096], [1.378, 2.021, 9.326], [7.283, 5.268, 8.296], [9.932, 8.388, 2.879], [1.671, 0.399, 2.093], [7.147, 8.837, 2.103], [1.506, 1.346, 5.845], [4.225, 4.178, 3.163], [6.675, 4.545, 2.513], [3.54, 9.346, 6.888], [2.602, 9.553, 9.845], [4.777, 6.412, 1.995], [9.818, 3.64, 1.756], [2.494, 5.858, 9.007], [4.432, 9.661, 1.7], [2.015, 4.649, 1.174]], "Sc": [[4.068, 6.666, 7.931], [0.829, 5.946, 7.801], [5.601, 7.945, 1.036], [6.318, 0.711, 1.753], [2.744, 3.819, 9.338], [5.158, 0.443, 7.714], [8.095, 4.061, 6.902], [8.894, 7.915, 1.045]], "Si": [[1.284, 7.698, 3.374], [0.051, 5.245, 4.615], [7.916, 0.046, 6.028], [2.8, 9.513, 1.362], [7.494, 6.883, 8.452], [7.348, 1.757, 9.347], [9.632, 8.914, 8.223], [1.096, 2.866, 6.1], [5.121, 4.852, 1.979], [0.064, 2.779, 8.767], [3.805, 3.321, 6.968], [6.829, 1.906, 4.885], [0.369, 4.775, 0.804], [2.194, 8.579, 6.347], [4.39, 2.691, 3.915], [7.145, 4.907, 4.114]]}}, "structure_relaxed_by_dft": {"cubic_cell_side_angstrom": 10.051, "positions_angstrom": {"Mg": [[8.059, 3.017, 2.02], [0.109, 0.897, 0.926], [2.357, 0.612, 8.285], [5.903, 3.988, 9.085], [1.866, 0.716, 4.041], [6.699, 7.502, 5.658], [2.07, 4.11, 3.127], [2.981, 6.526, 0.767], [8.475, 9.605, 3.408]], "N": [[6.362, 0.77, 6.127], [0.221, 4.385, 9.2], [3.98, 2.074, 8.133], [5.789, 1.821, 3.493], [9.123, 7.31, 8.108], [2.158, 3.856, 6.998], [7.276, 3.536, 5.093], [1.251, 6.1, 3.862]], "O": [[2.9, 2.233, 3.532], [9.793, 2.744, 7.148], [10.012, 6.318, 0.988], [6.221, 6.035, 4.683], [1.03, 9.147, 7.415], [6.759, 2.581, 0.564], [6.523, 0.372, 9.409], [4.556, 4.623, 7.734], [8.677, 5.387, 3.787], [4.66, 4.292, 0.526], [8.367, 1.109, 4.795], [7.041, 2.675, 8.052], [4.393, 7.464, 9.637], [4.442, 3.016, 5.519], [6.279, 7.496, 7.53], [8.402, 1.052, 2.044], [1.816, 8.761, 4.704], [0.644, 3.655, 4.673], [9.71, 9.313, 9.803], [8.032, 8.723, 5.189], [8.682, 10.011, 7.434], [7.229, 7.21, 10.05], [9.618, 5.358, 6.192], [8.99, 1.848, 9.505], [2.379, 7.026, 6.692], [2.368, 7.988, 2.099], [1.395, 2.011, 9.328], [7.299, 5.25, 8.306], [9.927, 8.407, 2.868], [1.691, 0.413, 2.091], [7.145, 8.853, 2.071], [1.525, 1.378, 5.83], [4.22, 4.189, 3.189], [6.667, 4.547, 2.493], [3.513, 9.379, 6.878], [2.57, 9.534, 9.838], [4.733, 6.406, 2.006], [9.833, 3.638, 1.764], [2.504, 5.843, 8.994], [4.427, 9.648, 1.658], [2.029, 4.669, 1.191]], "Sc": [[4.075, 6.662, 7.933], [0.87, 5.876, 7.759], [5.599, 7.92, 1.054], [6.326, 0.703, 1.728], [2.762, 3.83, 9.367], [5.146, 0.465, 7.73], [8.097, 4.029, 6.916], [8.898, 7.901, 1.02]], "Si": [[1.27, 7.704, 3.37], [0.025, 5.25, 4.615], [7.899, 0.05, 6.023], [2.794, 9.514, 1.347], [7.508, 6.862, 8.466], [7.358, 1.761, 9.338], [9.627, 8.904, 8.212], [1.1, 2.886, 6.101], [5.099, 4.848, 1.988], [0.086, 2.781, 8.785], [3.803, 3.332, 6.978], [6.812, 1.909, 4.882], [0.386, 4.785, 0.819], [2.191, 8.589, 6.35], [4.375, 2.691, 3.92], [7.141, 4.905, 4.091]]}}, "run_times": ["a learned potential's quench at 7 K/ps in LAMMPS, 4 melts to a run, 4 runs (400 atoms): 4,741 to 4,844 s each on 4 vCPUs (AMD EPYC).", "a learned potential's quench of 6 small cells in LAMMPS (82 atoms): 257 s on 4 vCPUs (AMD EPYC).", "r²SCAN relaxation, 6 runs (77 to 82 atoms): 22 to 38 s each on 16 vCPUs (AMD EPYC).", "r²SCAN single point, 6 runs (77 to 82 atoms): 5 to 7 s each on 16 vCPUs (AMD EPYC).", "HSE06 single point, 6 runs (77 to 82 atoms): 29 to 131 s each on 16 vCPUs (AMD EPYC, Intel Xeon)."]}